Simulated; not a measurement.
{"series": "Wet etching by Cl⁻, with 3 further water molecules: MO₂(OH)–OMO₂OH", "what_changes": "the element M", "about": "These values are gathered from the members' own records, and the series may have further members that aren't given here. A pair of members is compared in the methods that have both. The methods disagree on it if two put it in opposite orders, each by more than any stated margin, and it's otherwise too close to tell if one is within that margin. Signs are counted likewise. A percentage is null where the mean size is within the margin. Agreement between methods doesn't show that they're right.", "quantities": [{"quantity": "the free-energy barrier at 25 °C, in kJ/mol, as the largest rise from the separate reactants, their complex or an intermediate", "methods_and_checks": ["Each cluster is a free molecule, whose name gives the bond that breaks after a dash, or as atoms 1 and 2 of its SMILES, and one step's rate isn't a film's etch rate. The functionals' values are def2-TZVPD single points by PySCF 2.15.1, in SMD water unless another continuum is named, on B3LYP-D4's structures, which a learned potential proposed, and with B3LYP-D4's vibrations. Any CCSD(T) is Psi4 1.11's DLPNO, with MP2's correction to the basis limit and ωB97M-V's solvation. The separate reactants are the cluster alone, and the etchant with its waters, each at 1 mol/L but for water, which is pure. Every method's barrier is along the path whose top is the lowest found by ωB97M-V, though it may start from a minimum beside that path, and every method's highest free energy is on that same path, which needn't be the lowest by the other methods. These calculations missed their check against measurements. ωB97M-V's barriers are 13 kJ/mol (17%) off on average for molecules in water, and order 49 of 53 clearly different pairs rightly, but its differences are about as far off as the measured ones are large. Against films' etch rates it's 27 kJ/mol (30%) off for Si, Ge and their compounds, and 44 (54%) too low for metals' oxides. It orders only 24 of 35 clear pairs of films rightly, and wrongly makes nitride faster than silica in dilute HF, and Ge slower than Si in H₂O₂.", "A metal starts with at most four neighbours here, fewer than it has in many solids, and so may react far more easily than its film. Its levels include its uptake of water, which is taken to be fast, so they aren't like for like with a nonmetal's. It can take up only the case's own few waters, which it shares with any second metal, so it may still have too few."], "members": [{"member": "MoO₂(OH)–OMoO₂OH", "note": "Binding first. Its record lists a doubt.", "ωB97M-V": 41.8, "PBE0-D3(BJ)": 24.8, "r²SCAN-D4": 29.3, "LC-ωPBE-D3(BJ)": 40.1, "ωB97M-V in C-PCM": 55.3}, {"member": "WO₂(OH)–OWO₂OH", "note": "Binding first. Its record lists a doubt.", "ωB97M-V": 43.0, "PBE0-D3(BJ)": 46.0, "r²SCAN-D4": 43.2, "LC-ωPBE-D3(BJ)": 43.5, "ωB97M-V in C-PCM": 56.4}], "agreement": {"margin": 4.0, "all methods": {"on_each_member's_sign": {"agree": 2, "disagree": 0}, "on_each_pair's_order": {"agree": 0, "disagree": 0, "too_close_to_tell": 1}}, "PBE0-D3(BJ) against ωB97M-V": {"on_each_member's_sign": {"agree": 2, "disagree": 0}, "on_each_pair's_order": {"agree": 0, "disagree": 0, "too_close_to_tell": 1}, "mean_difference": -7.0, "mean_absolute_difference_as_percent_of_the_mean_size": 23.6, "mean_absolute_difference_in_changes_between_members_as_percent_of_their_mean_size": null}, "r²SCAN-D4 against ωB97M-V": {"on_each_member's_sign": {"agree": 2, "disagree": 0}, "on_each_pair's_order": {"agree": 0, "disagree": 0, "too_close_to_tell": 1}, "mean_difference": -6.15, "mean_absolute_difference_as_percent_of_the_mean_size": 15.0, "mean_absolute_difference_in_changes_between_members_as_percent_of_their_mean_size": null}, "LC-ωPBE-D3(BJ) against ωB97M-V": {"on_each_member's_sign": {"agree": 2, "disagree": 0}, "on_each_pair's_order": {"agree": 0, "disagree": 0, "too_close_to_tell": 1}, "mean_difference": -0.6, "mean_absolute_difference_as_percent_of_the_mean_size": 2.6, "mean_absolute_difference_in_changes_between_members_as_percent_of_their_mean_size": null}, "ωB97M-V in C-PCM against ωB97M-V": {"on_each_member's_sign": {"agree": 2, "disagree": 0}, "on_each_pair's_order": {"agree": 0, "disagree": 0, "too_close_to_tell": 1}, "mean_difference": 13.4, "mean_absolute_difference_as_percent_of_the_mean_size": 31.7, "mean_absolute_difference_in_changes_between_members_as_percent_of_their_mean_size": null}}}, {"quantity": "the path's highest free energy above the separate reactants at 25 °C, in kJ/mol", "methods_and_checks": ["Each cluster is a free molecule, whose name gives the bond that breaks after a dash, or as atoms 1 and 2 of its SMILES, and one step's rate isn't a film's etch rate. The functionals' values are def2-TZVPD single points by PySCF 2.15.1, in SMD water unless another continuum is named, on B3LYP-D4's structures, which a learned potential proposed, and with B3LYP-D4's vibrations. Any CCSD(T) is Psi4 1.11's DLPNO, with MP2's correction to the basis limit and ωB97M-V's solvation. The separate reactants are the cluster alone, and the etchant with its waters, each at 1 mol/L but for water, which is pure. Every method's barrier is along the path whose top is the lowest found by ωB97M-V, though it may start from a minimum beside that path, and every method's highest free energy is on that same path, which needn't be the lowest by the other methods. These calculations missed their check against measurements. ωB97M-V's barriers are 13 kJ/mol (17%) off on average for molecules in water, and order 49 of 53 clearly different pairs rightly, but its differences are about as far off as the measured ones are large. Against films' etch rates it's 27 kJ/mol (30%) off for Si, Ge and their compounds, and 44 (54%) too low for metals' oxides. It orders only 24 of 35 clear pairs of films rightly, and wrongly makes nitride faster than silica in dilute HF, and Ge slower than Si in H₂O₂.", "A metal starts with at most four neighbours here, fewer than it has in many solids, and so may react far more easily than its film. Its levels include its uptake of water, which is taken to be fast, so they aren't like for like with a nonmetal's. It can take up only the case's own few waters, which it shares with any second metal, so it may still have too few."], "members": [{"member": "MoO₂(OH)–OMoO₂OH", "ωB97M-V": 34.4, "PBE0-D3(BJ)": 21.6, "r²SCAN-D4": 7.7, "LC-ωPBE-D3(BJ)": 35.2, "ωB97M-V in C-PCM": 12.1}, {"member": "WO₂(OH)–OWO₂OH", "ωB97M-V": 2.7, "PBE0-D3(BJ)": 12.9, "r²SCAN-D4": -4.4, "LC-ωPBE-D3(BJ)": 3.1, "ωB97M-V in C-PCM": -35.2}], "agreement": {"margin": 4.0, "all methods": {"on_each_member's_sign": {"agree": 1, "disagree": 1}, "on_each_pair's_order": {"agree": 1, "disagree": 0}}, "PBE0-D3(BJ) against ωB97M-V": {"on_each_member's_sign": {"agree": 1, "disagree": 0, "too_close_to_tell": 1}, "on_each_pair's_order": {"agree": 1, "disagree": 0}, "mean_difference": -1.3, "mean_absolute_difference_as_percent_of_the_mean_size": 62.0, "mean_absolute_difference_in_changes_between_members_as_percent_of_their_mean_size": 72.6}, "r²SCAN-D4 against ωB97M-V": {"on_each_member's_sign": {"agree": 1, "disagree": 0, "too_close_to_tell": 1}, "on_each_pair's_order": {"agree": 1, "disagree": 0}, "mean_difference": -16.9, "mean_absolute_difference_as_percent_of_the_mean_size": 91.1, "mean_absolute_difference_in_changes_between_members_as_percent_of_their_mean_size": 61.8}, "LC-ωPBE-D3(BJ) against ωB97M-V": {"on_each_member's_sign": {"agree": 1, "disagree": 0, "too_close_to_tell": 1}, "on_each_pair's_order": {"agree": 1, "disagree": 0}, "mean_difference": 0.6, "mean_absolute_difference_as_percent_of_the_mean_size": 3.2, "mean_absolute_difference_in_changes_between_members_as_percent_of_their_mean_size": 1.3}, "ωB97M-V in C-PCM against ωB97M-V": {"on_each_member's_sign": {"agree": 1, "disagree": 0, "too_close_to_tell": 1}, "on_each_pair's_order": {"agree": 1, "disagree": 0}, "mean_difference": -30.1, "mean_absolute_difference_as_percent_of_the_mean_size": 162.3, "mean_absolute_difference_in_changes_between_members_as_percent_of_their_mean_size": 49.2}}}]}